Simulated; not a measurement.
{"formula": "Nb12O29(SeO4)", "space_group": "C2", "property": "effective masses", "method": {"name": "r²SCAN without spin–orbit coupling or phonons, as the bare bands' conductivity masses, averaged over each edge's carriers at 300 K", "program": "The DFT code and BoltzTraP2 26.3.1", "known_error": "We have no test on bands as narrow as its holes', whose masses depend strongly on the functional, and whose real carriers often hop as small polarons, while in our tests the electrons' masses of 12 semiconductors were 8% off HSE06's."}, "notes": ["A carrier's mass is the harmonic mean over directions.", "The distance to the next band is the least at one k-point, among the states within 0.1 eV of the edge.", "Values are capped at 50 mₑ. A heavier mass is only rough, and the interpolation's noise can make it far too light.", "Coordinates of k are in the reciprocal axes of the conventional cell.", "The remaining notes are on the crystal's structure and ground state.", "The gap in r²SCAN is typically 20 to 30% too narrow, by our tests."], "caution": "Some of these results are doubtful; see the notes after them.", "structure": {"cell": {"a": 22.306, "b": 3.826, "c": 17.747, "beta": 123.4}, "sites": [["Nb", "4c", 0.0385, 0, 0.289], ["Nb", "4c", 0.082, 0.9647, 0.6203], ["Nb", "4c", 0.129, 0.5028, 0.2267], ["Nb", "4c", 0.1298, 0.0098, 0.9548], ["Nb", "4c", 0.2039, 0.001, 0.5309], ["Nb", "4c", 0.2495, 0.5114, 0.1351], ["Se", "2a", 0, 0.2572, 0], ["O", "2b", 0, -0.0067, 0.5], ["O", "4c", 0.0237, 0.998, 0.6745], ["O", "4c", 0.0277, 0.4908, 0.0913], ["O", "4c", 0.0477, 0.0054, 0.8447], ["O", "4c", 0.0503, 0.4999, 0.2698], ["O", "4c", 0.0687, 0.0219, 0.0183], ["O", "4c", 0.0902, 0.4922, 0.6315], ["O", "4c", 0.1043, 0.9972, 0.2274], ["O", "4c", 0.1242, 0.9989, 0.4049], ["O", "4c", 0.147, 0.5159, 0.9912], ["O", "4c", 0.1483, -0.0006, 0.5761], ["O", "4c", 0.1747, 0.0022, 0.7511], ["O", "4c", 0.1786, 0.51, 0.173], ["O", "4c", 0.1951, 0.0185, 0.9201], ["O", "4c", 0.2049, 0.4948, 0.3453], ["O", "4c", 0.2223, 0.499, 0.521], ["O", "4c", 0.2245, 0.0132, 0.1023]], "relaxed_in": "r²SCAN", "starting_structure": "a guess, made by putting other elements into another crystal's structure, and relaxing or resizing it with learned potentials"}, "values": {"electron_mass_mₑ": 1.2, "electron_masses_by_direction_mₑ": {"along b": 0.43, "at 5° from a": 6.0, "at 5° from the normal to the ab plane": 14}, "electron_density_of_states_mass_mₑ": 1.8, "effective_density_of_conduction_states_at_300_K_per_cm3": 5.9e+19, "conduction_bottom_at": "Γ", "distance_to_the_next_conduction_band_eV": 0.11, "hole_mass_mₑ": 8.5, "hole_masses_by_direction_mₑ": {"along b": 3.4, "at 7° from c": 23, "at 7° from the normal to the bc plane": "over 50"}, "hole_density_of_states_mass_mₑ": 7.8, "effective_density_of_valence_states_at_300_K_per_cm3": 5.5e+20, "valence_top_at": "near k = (0, 0.49, 0)", "distance_to_the_next_valence_band_eV": 0.0}, "ground_state": {"method": "r²SCAN", "program": "dft", "energy_above_hull_meV_per_atom": 0, "magnetic_order": "none"}, "notes_on_the_results": {"notes": ["Holes, whose edge lies at a point near k = (0, 0.49, 0): 3.37 mₑ along b, 23.0 at 7° from c and 74 at 7° from the normal to the bc plane, with a harmonic mean of 8.47. Their density-of-states mass, with all bands and valleys, is 7.83 mₑ. At the edge's own wavevector, the next band lies 0.06 eV lower. Among the states within 0.1 eV of the edge, that vertical distance falls to zero.", "HSE06 puts the valence top at zone-boundary point k = (0.5, 0.5, 0), so the holes' masses may differ from these."]}, "run_times": {"this_property": ["r²SCAN single point with band energies, 5 runs (46 atoms, 24 k-points): from 39 s (bands at 34 k-points) to 6.1 min (bands at 320 k-points) on 16 vCPUs (AMD EPYC), summing to 17 min.", "BoltzTraP2, band interpolation and Boltzmann transport (46 atoms, 13 bands, 462 irreducible k-points): 5 s on 4 vCPUs (AMD EPYC).", "Together these used 4.5 vCPU-hours."]}}